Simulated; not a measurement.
{"material": "amorphous Ta₄₀Si₃₅Al₁₉Sr₆ oxide", "family": "silicate, aluminate and oxynitride glasses", "design": {"Al": 19, "Mg": 0, "Sr": 6, "La": 0, "Y": 0, "Sc": 0, "Ta": 40, "Ti": 0, "nitrogen": 0}, "nominal_atomic_percent": {"Ta": 13.14, "Si": 11.49, "Al": 6.24, "Sr": 1.97, "O": 67.16}, "method": "One small cell of this glass, which a learned potential quenched from the melt. r²SCAN in the DFT code relaxed the atoms without spin, in a cell whose volume the potential had set, and HSE06 was run on the result. A gap lies between a cell's highest filled and lowest empty levels at Γ, so tail and defect states count. The formation energy is from the elements' crystals and O₂ and N₂ molecules, with no correction. The quench is many orders of magnitude faster than any real melt's, and the glass has no hydrogen or pores, so a deposited film may be denser or lighter. This composition may crystallise or unmix when it is really melted.", "check_against_measurements": "None of these values has been checked against measurements.", "atoms_in_the_cell": {"Al": 6, "O": 55, "Si": 10, "Sr": 1, "Ta": 10}, "shows_crystalline_order": false, "formation_energy_ev_per_atom": -2.98, "r2scan_gap_ev": 4.242, "hse06_gap_ev": 5.406, "relaxation": {"converged": true, "steps": 10, "energy_change_ev": -0.205, "largest_force_left_ev_per_angstrom": 0.052}, "structure_from_the_learned_potential": {"cubic_cell_side_angstrom": 10.729, "positions_angstrom": {"Al": [[6.176, 9.499, 0.368], [1.72, 9.064, 7.233], [0.748, 6.68, 2.353], [9.223, 8.509, 1.054], [8.703, 8.393, 4.684], [9.697, 5.336, 1.222]], "O": [[3.563, 6.843, 9.442], [4.188, 3.483, 9.345], [8.396, 8.96, 6.281], [0.693, 1.426, 4.729], [1.036, 0.517, 9.577], [2.969, 9.172, 8.41], [4.109, 7.98, 4.363], [9.414, 8.752, 2.851], [9.529, 1.708, 9.474], [7.405, 1.635, 2.271], [2.478, 8.912, 0.254], [10.213, 9.699, 0.132], [0.251, 4.817, 5.43], [2.399, 5.368, 6.875], [6.309, 10.457, 6.932], [5.877, 5.096, 7.771], [5.851, 6.61, 2.372], [10.285, 7.01, 1.027], [5.18, 9.465, 1.869], [2.055, 2.941, 6.262], [4.218, 1.288, 6.41], [2.448, 1.106, 1.104], [6.749, 7.993, 8.082], [0.206, 9.073, 8.089], [3.246, 5.413, 4.095], [7.059, 8.629, 4.093], [2.634, 3.189, 2.722], [10.015, 0.704, 6.928], [5.054, 8.679, 9.987], [0.375, 4.033, 7.974], [3.234, 0.903, 3.727], [8.033, 5.197, 1.234], [8.263, 10.026, 8.687], [6.321, 0.48, 0.099], [6.419, 3.888, 3.035], [1.977, 10.492, 6.301], [4.233, 4.713, 1.486], [1.988, 5.652, 1.769], [1.136, 8.007, 3.348], [0.723, 10.405, 2.358], [10.346, 9.78, 4.811], [8.686, 4.019, 4.463], [4.535, 7.024, 6.887], [10.464, 4.296, 0.033], [8.073, 4.133, 8.952], [9.176, 6.704, 4.776], [6.408, 1.961, 5.31], [1.85, 7.81, 6.034], [7.575, 8.552, 0.671], [8.858, 1.253, 4.536], [10.369, 5.328, 2.914], [6.412, 3.128, 0.282], [4.82, 1.825, 1.88], [5.925, 5.607, 10.213], [6.259, 2.169, 7.919]], "Si": [[3.294, 1.738, 2.338], [5.796, 1.24, 6.665], [6.237, 1.695, 1.116], [3.455, 8.467, 9.734], [9.747, 5.254, 4.467], [1.254, 4.285, 6.579], [7.414, 9.356, 7.449], [0.171, 9.282, 3.343], [3.066, 4.756, 2.614], [10.145, 0.658, 5.302]], "Sr": [[2.408, 4.82, 10.064]], "Ta": [[9.739, 3.494, 9.213], [2.528, 1.261, 5.475], [5.45, 6.749, 8.608], [10.074, 10.612, 8.673], [1.316, 10.405, 0.5], [5.959, 3.665, 9.049], [6.196, 4.968, 1.447], [5.527, 8.244, 3.196], [3.223, 6.69, 5.623], [7.54, 2.565, 3.959]]}}, "structure_relaxed_by_dft": {"cubic_cell_side_angstrom": 10.729, "positions_angstrom": {"Al": [[6.18, 9.49, 0.376], [1.754, 9.117, 7.248], [0.755, 6.726, 2.32], [9.229, 8.53, 0.997], [8.676, 8.363, 4.674], [9.716, 5.347, 1.183]], "O": [[3.565, 6.825, 9.487], [4.195, 3.43, 9.376], [8.416, 8.891, 6.303], [0.672, 1.454, 4.778], [1.063, 0.509, 9.563], [3.001, 9.16, 8.418], [4.173, 7.937, 4.397], [9.407, 8.742, 2.804], [9.519, 1.703, 9.462], [7.37, 1.576, 2.31], [2.487, 8.939, 0.243], [10.222, 9.704, 0.05], [0.225, 4.799, 5.393], [2.334, 5.422, 6.859], [6.352, 10.444, 6.94], [5.831, 5.076, 7.797], [5.963, 6.604, 2.401], [10.308, 7.022, 0.967], [5.179, 9.419, 1.871], [2.093, 2.988, 6.264], [4.235, 1.248, 6.4], [2.457, 1.125, 1.1], [6.752, 7.932, 8.071], [0.216, 9.104, 8.064], [3.177, 5.443, 4.097], [7.064, 8.728, 4.082], [2.611, 3.234, 2.698], [9.976, 0.668, 6.951], [5.077, 8.654, 9.975], [0.339, 4.012, 7.928], [3.184, 0.94, 3.737], [8.057, 5.194, 1.233], [8.248, 9.952, 8.714], [6.303, 0.475, 0.116], [6.429, 3.872, 3.031], [1.944, 10.565, 6.345], [4.259, 4.762, 1.536], [1.994, 5.693, 1.726], [1.141, 8.057, 3.304], [0.655, 10.448, 2.312], [10.341, 9.774, 4.792], [8.698, 3.989, 4.381], [4.486, 7.037, 6.963], [10.497, 4.276, 0.031], [8.099, 4.128, 8.96], [9.139, 6.671, 4.739], [6.406, 1.97, 5.331], [1.886, 7.888, 6.016], [7.587, 8.542, 0.618], [8.842, 1.225, 4.576], [10.395, 5.358, 2.879], [6.414, 3.121, 0.327], [4.801, 1.834, 1.905], [5.934, 5.578, 10.22], [6.256, 2.171, 7.935]], "Si": [[3.267, 1.774, 2.349], [5.809, 1.224, 6.69], [6.216, 1.679, 1.14], [3.475, 8.457, 9.742], [9.736, 5.235, 4.413], [1.225, 4.303, 6.558], [7.422, 9.309, 7.452], [0.137, 9.315, 3.302], [3.051, 4.804, 2.612], [10.146, 0.64, 5.329]], "Sr": [[2.437, 4.776, 10.113]], "Ta": [[9.746, 3.484, 9.21], [2.52, 1.313, 5.49], [5.444, 6.725, 8.651], [10.04, 10.57, 8.716], [1.339, 10.438, 0.473], [5.944, 3.653, 9.088], [6.226, 4.943, 1.485], [5.565, 8.223, 3.2], [3.222, 6.724, 5.649], [7.549, 2.514, 3.969]]}}, "run_times": ["a learned potential's quench at 7 K/ps in LAMMPS, 4 melts to a run, 4 runs (402 atoms): 2,476 to 3,783 s each on 4 vCPUs (AMD EPYC).", "a learned potential's quench of 6 small cells in LAMMPS (82 atoms): 303 s on 4 vCPUs (AMD EPYC).", "r²SCAN relaxation, 6 runs (79 to 82 atoms): 48 to 111 s each on 16 vCPUs (Intel Xeon).", "r²SCAN single point, 6 runs (79 to 82 atoms): 7 to 14 s each on 16 vCPUs (Intel Xeon).", "HSE06 single point, 6 runs (79 to 82 atoms): 22 to 62 s each on 16 vCPUs (Intel Xeon)."]}